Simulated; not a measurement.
{"formula": "Ti(TeO3)2", "space_group": "P2_1/c", "property": "Bader charges", "method": {"name": "r²SCAN, with Bader's analysis of the density", "program": "our DFT code", "known_error": "In our tests on over 100 crystals, our DFT code's and VASP's mean charges of an element differed by 0.01 e in the median, and by about 0.3 e at most, in perchlorates, where our DFT code's match a calculation with all the electrons."}, "notes": ["A Bader charge is not an oxidation state: in a salt it's usually smaller, and in an alloy it also counts how the atoms share the space.", "Our own script averages the atoms' charges, and gives any maximum of the density on a bond between two like atoms of a non-metal or metalloid to those atoms.", "The values leave out spin–orbit coupling.", "The remaining notes are on the crystal's structure and ground state.", "The gap in r²SCAN is typically 20 to 30% too narrow, by our tests."], "values": {"mean_charges_e": {"Ti": 2.41, "Te": 2.42, "O": -1.21}, "mean_basin_volumes_Å3": {"Ti": 6.8, "Te": 19.4, "O": 15.4}}, "structure": {"cell": {"a": 4.878, "b": 8.441, "c": 7.135, "beta": 110.01}, "sites": [["Ti", "2a", 0, 0, 0], ["Te", "4e", 0.3959, 0.1486, 0.6835], ["O", "4e", 0.1092, 0.0655, 0.7733], ["O", "4e", 0.2851, 0.1379, 0.1847], ["O", "4e", 0.2999, 0.668, 0.5708]], "relaxed_in": "r²SCAN", "starting_structure": "a guess, made by putting other elements into another crystal's structure, and relaxing or resizing it with learned potentials"}, "ground_state": {"method": "r²SCAN", "program": "our DFT code", "energy_above_hull_meV_per_atom": 25, "magnetic_order": "none"}, "run_times": {"this_property": ["Our DFT code, r²SCAN single point with Bader charges (18 atoms, 144 k-points): 11 s on 16 vCPUs (AMD EPYC)."]}}